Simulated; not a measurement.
{"formula": "Y8NiCu2", "space_group": "C2/m", "property": "magnetic ground state among collinear orders", "method": {"name": "r²SCAN", "program": "dft", "known_error": "On metals of V to Ni other than oxides and halides in our tests, it told rightly whether a magnet has a net moment or is an antiferromagnet in 82 of 96, made strong magnets' net moments 14% too large on average, and gave moments to 13 of 22 that have no magnetic order. Its competing phases and elements may have used any of our builds. Put on one zero, their energies agreed within 0.13 meV per atom in nine of ten, but about one magnetic run in fifty ended in another state."}, "notes": ["The moments are spins alone, and a site's is that within a sphere whose radius is about 0.4 of its atom's shortest bond.", "A label such as Y1 counts that element's sites, in the structure's order.", "Plain r²SCAN's moments in the antiferromagnetic metals that we tested were about right where the measured ones are large, but 1 to 2 μB too high where those are about 2 μB or less. Plain r²SCAN also gives moments, small or large, to many metals that have no magnetic order."], "caution": "Some of these results are doubtful; see the notes after them.", "structure": {"cell": {"a": 17.383, "b": 5.107, "c": 6.674, "beta": 106.64}, "sites": [["Y", "4i", 0.0891, 0, 0.4406], ["Y", "4i", 0.1673, 0, 0.9771], ["Y", "4i", 0.3002, 0, 0.6712], ["Y", "4i", 0.4655, 0, 0.2064], ["Ni", "2a", 0, 0, 0], ["Cu", "4i", 0.3147, 0, 0.2732]], "relaxed_in": "r²SCAN", "starting_structure": "a guess, made by putting other elements into a known structure and scaling its cell"}, "values": {"magnetic_order": "antiferromagnetic", "kind_of_order_is_decided_in_this_method": false, "net_moment_μB_per_formula_unit": 0.0, "site_moments_μB": {"Y1": [0.11, -0.11], "Y4": [0.04, -0.04], "Ni": [0.54, -0.54]}, "list_of_orders": [{"order": "the ground state's order (spins opposed in none of the Ni–Ni pairs at 5.11 Å, none at 6.67 Å and all at 9.06 Å)", "energy_meV_per_magnetic_atom": -3.3}, {"order": "parallel spins", "energy_meV_per_magnetic_atom": 0}, {"order": "spins opposed in half of the Ni–Ni pairs at 5.11 Å, none at 6.67 Å and 1/4 at 9.06 Å", "energy_meV_per_magnetic_atom": 21}, {"order": "spins opposed in none of the Ni–Ni pairs at 5.11 Å, all at 6.67 Å and none at 9.06 Å", "energy_meV_per_magnetic_atom": 24}, {"order": "spins opposed in all of the Ni–Ni pairs at 5.11 Å, none at 6.67 Å and half at 9.06 Å (0.4 μB on Ni)", "energy_meV_per_magnetic_atom": 29}]}, "ground_state": {"method": "r²SCAN", "program": "dft", "energy_above_hull_meV_per_atom": 51}, "notes_on_the_results": {"notes": ["By their coarse meshes of k-points, the list's energies can be several meV off.", "The magnetic order is undecided, since the lowest states are too close to rank with confidence. One of them has a net moment of 1.4 μB per formula unit, and the values are for another. Spins are parallel out to 8.40 Å, and opposed in all of the Ni–Ni pairs at 9.06 Å and in all at 9.66 Å. The spins form alternating (100) layers, 8.3 Å apart.", "This is the lowest state found from eight collinear starts. The list's distances and energies, per Ni, are from rougher runs with fewer k-points, on the structure relaxed from parallel spins. With the full k-points, and relaxed only where that promised a gain, this state lies 3.5 meV per Ni below parallel spins. Relaxing this order promised next to no gain, so its structure is the one to which the parallel start relaxed. The list leaves out further states, from +38 up."]}}